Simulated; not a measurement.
{"property": "local vibrational modes of a defect", "host": "zinc-blende AlAs", "formula": "AlAs", "defect": "C on a site of As paired with Si on a site of Al", "symbol": "C_As–Si_Al", "charge": "0", "space_group_of_the_host": "F-43m", "series": ["Local modes of C on a site of As paired with another defect, in zinc-blende AlAs", "Local modes of C_As–Si_Al in zinc-blende AlAs, by charge", "Local modes of C_As–Si_Al(0) across hosts"], "method": "Every value is calculated by DFT, and not measured, in the plane-wave PAW program VASP 6.6.1, and is in the meta-GGA r²SCAN unless it's under another method's name. The cell has 64 sites, on the lattice of r²SCAN in our DFT code, with a shifted 2×2×2 k-mesh, a cutoff of 500 eV and the PAW files Al, As_GW, C_GW_new and Si. Each run began with a rough one in PBEsol. The form and spin that it starts from were the lowest at this charge in HSE06, in a search of many sites, shapes and spins in our DFT code, on an earlier build, in which this charge is stable for some Fermi levels. That leaves out states whose carrier spreads into the host's bands. Such a search misses a lower form in about 4% of cases. r²SCAN relaxed that start, and moved each light atom (Si#2 and C#1) by ±0.02 Å along three axes. The other force constants began as the perfect supercell's in r²SCAN, with guessed springs for new bonds. Those that a local mode needs were then calculated, by further moves along it, until at least 95% of it lay along calculated moves. That analysis is by our own code. To compare methods, r²SCAN, the screened hybrid HSE06 and the GGAs PBEsol and RPBE were each set to relax the defect in a cell of 64 sites with one k-point, and to move it there along the highest of those modes, up to three (only the highest of a degenerate set), allowing for a small change in their shape. All keep that one lattice. Each method's own would change its values. There is no dispersion term, spin–orbit coupling, temperature or zero-point expansion of the lattice.", "lab_check": "For modes of heavier atoms, r²SCAN passed a check against 45 measured lines in semiconductors, with none in an oxide. It found no mode for one. Its harmonic values of the rest were 2.0% off on average and 9% at worst, and its changes between defects in one host were 8% off, with the right sign in 269 of the 270 that were over 3%. HSE06 was about 2% off, and PBEsol and RPBE 3 to 4% too low. Over both H and heavier atoms, 45 isotope shifts were 4.6% off. Most of the measured lines were read in abstracts, reviews and tables, and no mode in a gap of the host's bands was among them.", "known_error": "No larger cell was tried in this host. In silicon, a cell of this size with this k-mesh mostly gave wavenumbers up to 3% lower than one of 216 sites, and another structure for H beside Pt or Ag. Harder PAW files at 950 eV changed 115 defects' modes by 0.5% on average and 7% at most. Moving every atom changed three defects' by at most 0.2%. A mode near a band's edge can count as local in one cell and not in another, and one can be missed if it's weakly localised, above all in a gap, or if it lies mostly on a displaced neighbour. Under 1,000 cm⁻¹ HSE06's values, which come from its forces, are now and then rough. ", "definitions": "A local mode here lies outside the perfect crystal's phonon bands (over 1% above their top, or in a gap and 2.5% clear of them), and has at least 30% of its kinetic energy on the light atoms and their neighbours. The defect's other atoms may have modes of their own, which are given apart, and only where they were calculated and lie over 2% above the bands. The point group is that of the atoms within about 3 Å of the defect, to 0.05 Å. Modes that it makes degenerate are given as one, at their mean, since the cell's shape and its k-points can split them, and can lower the point group too. Wavenumbers are harmonic unless they're called anharmonic, and are for each element's commonest isotope. Whether a mode shows in infrared absorption or Raman scattering isn't calculated. A light atom's force constants and own wavenumbers are with every other atom held, along its three principal axes, and aren't lines of a spectrum. Its quartiles are those of the wavenumbers among which its kinetic energy along that axis is shared once all atoms move. Inside the host's bands these are rough, since they rest mostly on the perfect crystal's force constants, and are no sharp lines. A small v is a vacancy.", "notes": ["It may have further local modes, whose calculation didn't settle."], "structure_in_r²SCAN": {"shape": "One C lies on a 4-fold site of As, with 1 Si at 1.91 Å and 3 Al at 2.09 Å. One Si lies 0.40 Å from a 4-fold site of Al, with 1 C at 1.91 Å and 3 As at 2.46 to 2.47 Å. Those two atoms are 1.91 Å apart.", "point_group": "C3v", "atoms_Å": {"C#1": "0.000 0.000 0.000", "Si#2": "1.105 -1.105 1.105", "Al#3": "-1.238 -1.139 -1.239", "Al#4": "-1.239 1.239 1.139", "Al#5": "1.139 1.238 -1.239", "As#6": "-0.045 -2.647 2.646", "As#7": "2.647 -2.647 -0.046", "As#8": "2.647 0.045 2.647", "As#9": "-2.861 -2.691 -0.104", "As#10": "-2.831 2.831 -0.055", "As#11": "2.691 2.861 -0.104", "As#12": "-0.055 2.831 -2.832"}, "largest_force_left_eV/Å": 0.003}, "electrons_in_r²SCAN": {"net_spin_μB": 0, "least_gap_within_one_spin_at_the_k_point_eV": 2.15, "energies_of_other_net_spins_above_it_unrelaxed_with_64_sites_and_one_k_point_eV": {"2 μB": 2.22}}, "top_of_the_host's_phonon_bands_in_r²SCAN": "404 cm⁻¹, from the force constants of a perfect cell of 216 sites. Those lack the long-range field of the longest longitudinal optical waves, which may lie higher, or in a gap. Without that field a gap among the optical bands can also close, and a mode in it then isn't listed.", "local_modes": [{"r²SCAN_wavenumber_cm⁻¹": 645, "degeneracy": 1, "lies": "60% above the host's phonon bands", "motion": "It mainly stretches Si#2–C#1.", "shares_of_its_kinetic_energy": {"C#1": 0.82, "Si#2": 0.15}, "moves_for_a_longest_of_1": {"C#1": "-0.58 0.58 -0.58", "Si#2": "0.16 -0.16 0.16", "Al#3": "0.04 -0.01 0.04", "Al#4": "0.04 -0.04 0.01", "Al#5": "0.02 -0.04 0.04"}, "changes_of_bonds_with_those_moves": {"C#1–Si#2": 1.28, "Si#2–As#7": -0.13, "Si#2–As#6": -0.13, "Si#2–As#8": -0.13, "C#1–Al#4": -0.41, "C#1–Al#5": -0.41, "C#1–Al#3": -0.41}, "direction_of_C#1's_move": "0° from a ⟨111⟩ direction", "isotopes_in_r²SCAN": [{"change": "³⁰Si in place of ²⁸Si at Si#2", "wavenumber_cm⁻¹": 642, "shift_cm⁻¹": -3.2}, {"change": "¹³C in place of ¹²C at C#1", "wavenumber_cm⁻¹": 625, "shift_cm⁻¹": -20.7}], "by_method_with_64_sites_and_one_k_point_cm⁻¹": {"r²SCAN": 634, "HSE06": 648, "PBEsol": 641, "RPBE": 641}, "methods'_range_as_%_of_their_mean": 2.2}, {"r²SCAN_wavenumber_cm⁻¹": 557, "degeneracy": 2, "split_in_this_cell_into_cm⁻¹": [557, 557], "lies": "38% above the host's phonon bands", "shares_of_its_kinetic_energy": {"C#1": 0.84, "Al#4": 0.04, "Al#5": 0.04, "Al#3": 0.04, "Si#2": 0.03}, "isotopes_in_r²SCAN": [{"change": "³⁰Si in place of ²⁸Si at Si#2", "wavenumber_cm⁻¹": 556, "shift_cm⁻¹": -0.5}, {"change": "¹³C in place of ¹²C at C#1", "wavenumber_cm⁻¹": 539, "shift_cm⁻¹": -18.3}], "by_method_with_64_sites_and_one_k_point_cm⁻¹": {"r²SCAN": 556, "HSE06": 566, "PBEsol": 560, "RPBE": 566}, "methods'_range_as_%_of_their_mean": 1.8}, {"r²SCAN_wavenumber_cm⁻¹": 292, "degeneracy": 2, "split_in_this_cell_into_cm⁻¹": [292, 292], "lies": "in the gap between the host's phonon bands, from 217 to 329 cm⁻¹", "motion": "It's mostly a motion of other atoms, with under a tenth of its kinetic energy on Si#2 and C#1.", "shares_of_its_kinetic_energy": {"Al#5": 0.23, "Al#4": 0.23, "Al#3": 0.23, "As#10": 0.04, "As#12": 0.04, "Si#2": 0.03}, "isotopes_in_r²SCAN": [{"change": "³⁰Si in place of ²⁸Si at Si#2", "wavenumber_cm⁻¹": 291, "shift_cm⁻¹": -0.3}], "by_method_with_64_sites_and_one_k_point_cm⁻¹": {"r²SCAN": 288, "HSE06": 292, "PBEsol": 284, "RPBE": 291}, "methods'_range_as_%_of_their_mean": 2.8}, {"r²SCAN_wavenumber_cm⁻¹": 261, "degeneracy": 2, "split_in_this_cell_into_cm⁻¹": [261, 261], "lies": "in the gap between the host's phonon bands, from 217 to 329 cm⁻¹", "shares_of_its_kinetic_energy": {"Al#3": 0.16, "Al#5": 0.16, "Al#4": 0.16, "C#1": 0.09, "Si#2": 0.06, "As#9": 0.03, "As#11": 0.03}, "isotopes_in_r²SCAN": [{"change": "³⁰Si in place of ²⁸Si at Si#2", "wavenumber_cm⁻¹": 261, "shift_cm⁻¹": -0.6}, {"change": "¹³C in place of ¹²C at C#1", "wavenumber_cm⁻¹": 260, "shift_cm⁻¹": -1.0}]}, {"r²SCAN_wavenumber_cm⁻¹": 254, "degeneracy": 1, "lies": "in the gap between the host's phonon bands, from 217 to 329 cm⁻¹", "shares_of_its_kinetic_energy": {"Si#2": 0.22, "Al#4": 0.11, "Al#5": 0.11, "Al#3": 0.1, "C#1": 0.09, "As#10": 0.06, "As#12": 0.05, "As#7": 0.04, "As#6": 0.04, "As#8": 0.04}, "moves_for_a_longest_of_1": {"C#1": "-0.56 0.58 -0.54", "Si#2": "-0.58 0.59 -0.57", "Al#3": "-0.46 0.21 -0.46", "Al#4": "-0.50 0.50 -0.18", "Al#5": "-0.20 0.48 -0.48", "As#6": "-0.08 -0.18 0.18", "As#7": "0.18 -0.18 -0.08", "As#8": "0.17 0.08 0.17", "As#10": "0.20 -0.20 0.11", "As#12": "0.11 -0.20 0.20"}, "changes_of_bonds_with_those_moves": {"Si#2–As#7": 0.73, "Si#2–As#6": 0.71, "Si#2–As#8": 0.7, "C#1–Al#4": 0.11, "C#1–Al#5": 0.11}, "direction_of_Si#2's_move": "1° from a ⟨111⟩ direction", "isotopes_in_r²SCAN": [{"change": "³⁰Si in place of ²⁸Si at Si#2", "wavenumber_cm⁻¹": 252, "shift_cm⁻¹": -2.0}, {"change": "¹³C in place of ¹²C at C#1", "wavenumber_cm⁻¹": 253, "shift_cm⁻¹": -0.9}]}], "light_atoms_in_r²SCAN": [{"atom": "Si#2", "neighbours_Å": {"C#1": 1.914, "As#7": 2.465, "As#6": 2.465, "As#8": 2.465}, "principal_axes": [{"axis": "-0.58 0.58 -0.58", "force_constant_eV/Å²": 15.1, "own_wavenumber_cm⁻¹": 383, "quartiles_cm⁻¹": [250, 340, 410]}, {"axis": "-0.47 0.35 0.81", "force_constant_eV/Å²": 10.8, "own_wavenumber_cm⁻¹": 324, "quartiles_cm⁻¹": [310, 330, 350]}, {"axis": "0.67 0.74 0.07", "force_constant_eV/Å²": 10.8, "own_wavenumber_cm⁻¹": 324, "quartiles_cm⁻¹": [310, 330, 350]}]}, {"atom": "C#1", "neighbours_Å": {"Si#2": 1.914, "Al#4": 2.089, "Al#5": 2.089, "Al#3": 2.089}, "principal_axes": [{"axis": "-0.58 0.58 -0.58", "force_constant_eV/Å²": 15.6, "own_wavenumber_cm⁻¹": 595, "quartiles_cm⁻¹": [650, 650, 650]}, {"axis": "0.60 -0.17 -0.78", "force_constant_eV/Å²": 12.0, "own_wavenumber_cm⁻¹": 520, "quartiles_cm⁻¹": [560, 560, 560]}, {"axis": "0.55 0.80 0.25", "force_constant_eV/Å²": 11.9, "own_wavenumber_cm⁻¹": 520, "quartiles_cm⁻¹": [560, 560, 560]}]}], "bonds_by_method_with_64_sites_and_one_k_point_Å": {"C#1–Si#2": {"r²SCAN": 1.916, "HSE06": 1.913, "PBEsol": 1.912, "RPBE": 1.917}}, "host_crystal": {"primitive_cell_Å": ["2.8394 -2.8394 0.0000", "-2.8394 0.0000 -2.8393", "2.8394 2.8394 0.0000"], "supercell_matrices": {"64 sites": [[-2, -4, -2], [-2, 0, 2], [-2, 0, -2]]}}, "run_times": ["r²SCAN relaxation, force constants and local modes, in VASP, in the small cell, on a 2×2×2 k-mesh (64 atoms): 6,688 s on 32 vCPUs (AMD EPYC).", "r²SCAN relaxation and displacements, in VASP, in the small cell (64 atoms): 616 s on 16 vCPUs (AMD EPYC).", "HSE06 relaxation and displacements, in VASP, in the small cell (64 atoms): 627 s on 32 vCPUs (Intel Xeon).", "PBEsol relaxation and displacements, in VASP, in the small cell (64 atoms): 134 s on 16 vCPUs (AMD EPYC).", "RPBE relaxation and displacements, in VASP, in the small cell (64 atoms): 191 s on 16 vCPUs (AMD EPYC).", "r²SCAN single point at another spin, in VASP, in the small cell (64 atoms): 96 s on 16 vCPUs (Intel Xeon)."]}